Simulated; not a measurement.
{"series": "Adsorption of MgCp2 on the Cl-ended (100) faces of Si and Ge", "what_changes": "the share of Ge", "about": "These values are gathered from the members' own records, and the series may have further members that aren't given here. A pair of members is compared in the methods that have both. The methods disagree on it if two put it in opposite orders, each by more than any stated margin, and it's otherwise too close to tell if one is within that margin. Signs are counted likewise. A percentage is null where the mean size is within the margin. Agreement between methods doesn't show that they're right.", "quantities": [{"quantity": "adsorption energy, in eV", "methods_and_checks": ["Plane-wave PAW DFT, with one adsorbate in a periodic slab's cell. A learned potential proposed the poses, r²SCAN+rVV10 relaxed the best, and the other functionals took its lowest structure, which they relaxed again on metals and left as it was elsewhere, so another form may be lower in them. Each value is for the lowest structure found in which the adsorbate stays whole, counted from the clean slab and the free adsorbate, and is negative for binding. A member that reacted in every start, or in effect in its lowest structure, is missing. Reactions weren't searched for and no barrier was calculated, so a member with no remark on a lower product may be only metastable too. Members can also differ in their cell, as each one's coverage shows, and unlike surfaces in their slab's thickness and in how fully they're ended."], "members": [{"member": "Si(100)-(2×1), with one Cl on each dimer atom", "note": "0.8 per nm²; no bond to the surface; its class is unchecked against measurements", "r²SCAN+rVV10": -0.49, "rev-vdW-DF2": -0.43, "RPBE-D3": -0.42, "HSE06-D3": -0.51, "ωB97M-V": -0.55}, {"member": "Si₀.₅Ge₀.₅(100)-(2×1), with one Cl on each dimer atom", "note": "0.8 per nm²; no bond to the surface; the search also met a lower product of a reaction, at -0.60 eV in r²SCAN+rVV10; its class is unchecked against measurements", "r²SCAN+rVV10": -0.5, "rev-vdW-DF2": -0.43, "RPBE-D3": -0.42, "HSE06-D3": -0.52, "ωB97M-V": -0.55}, {"member": "Ge(100)-(2×1), with one Cl on each dimer atom", "note": "0.8 per nm²; no bond to the surface; the search also met a lower product of a reaction, at -0.99 eV in r²SCAN+rVV10; its class is unchecked against measurements", "r²SCAN+rVV10": -0.51, "rev-vdW-DF2": -0.44, "RPBE-D3": -0.43, "HSE06-D3": -0.52, "ωB97M-V": -0.55}], "agreement": {"margin": 0.05, "all methods": {"on_each_member's_sign": {"agree": 3, "disagree": 0}, "on_each_pair's_order": {"agree": 0, "disagree": 0, "too_close_to_tell": 3}}, "rev-vdW-DF2 against r²SCAN+rVV10": {"on_each_member's_sign": {"agree": 3, "disagree": 0}, "on_each_pair's_order": {"agree": 0, "disagree": 0, "too_close_to_tell": 3}, "mean_difference": 0.0667, "mean_absolute_difference_as_percent_of_the_mean_size": 13.3, "mean_absolute_difference_in_changes_between_members_as_percent_of_their_mean_size": null}, "RPBE-D3 against r²SCAN+rVV10": {"on_each_member's_sign": {"agree": 3, "disagree": 0}, "on_each_pair's_order": {"agree": 0, "disagree": 0, "too_close_to_tell": 3}, "mean_difference": 0.0767, "mean_absolute_difference_as_percent_of_the_mean_size": 15.3, "mean_absolute_difference_in_changes_between_members_as_percent_of_their_mean_size": null}, "HSE06-D3 against r²SCAN+rVV10": {"on_each_member's_sign": {"agree": 3, "disagree": 0}, "on_each_pair's_order": {"agree": 0, "disagree": 0, "too_close_to_tell": 3}, "mean_difference": -0.0167, "mean_absolute_difference_as_percent_of_the_mean_size": 3.3, "mean_absolute_difference_in_changes_between_members_as_percent_of_their_mean_size": null}, "ωB97M-V against r²SCAN+rVV10": {"on_each_member's_sign": {"agree": 3, "disagree": 0}, "on_each_pair's_order": {"agree": 0, "disagree": 0, "too_close_to_tell": 3}, "mean_difference": -0.05, "mean_absolute_difference_as_percent_of_the_mean_size": 10.0, "mean_absolute_difference_in_changes_between_members_as_percent_of_their_mean_size": null}}}]}